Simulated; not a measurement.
{"formula": "Ca3Ga2Sb4", "space_group": "C2/c", "property": "effective masses", "method": {"name": "r²SCAN+rVV10 without spin–orbit coupling or phonons, as the bare bands' conductivity masses, averaged over each edge's carriers at 300 K", "program": "The DFT code and BoltzTraP2 26.3.1", "known_error": "Our tests don't cover masses that fail their checks, or that are from a gap under 0.1 eV."}, "caution": "Some of these results are doubtful; see the notes after them.", "values": {"electron_mass_mₑ": null, "hole_mass_mₑ": null}, "structure": {"cell": {"a": 13.793, "b": 10.896, "c": 7.017, "beta": 92.96}, "sites": [["Ca", "4e", 0, 0.1046, 0.25], ["Ca", "8f", 0.1231, 0.3779, 0.9978], ["Ga", "8f", 0.2039, 0.1184, 0.5896], ["Sb", "8f", 0.1107, 0.3295, 0.4874], ["Sb", "8f", 0.1492, 0.0939, 0.9403]], "relaxed_in": "r²SCAN+rVV10", "starting_structure": "a guess, made by putting other elements into another crystal's structure, and relaxing or resizing it with learned potentials"}, "ground_state": {"method": "r²SCAN+rVV10", "program": "dft", "energy_above_hull_meV_per_atom": 50, "magnetic_order": "none"}, "notes_on_the_results": {"notes": ["Carrier masses, by BoltzTraP2 on the DFT code's bands in r²SCAN+rVV10 without spin–orbit coupling, whose gap is 0.09 eV. They are averaged over the carriers in all of a band edge's valleys at 300 K, with one relaxation time. Below, k is in the reciprocal axes of the conventional cell. The figures in these notes are only a guide, and aren't given as values.", "Electrons, whose edge lies at a point near k = (0.3, 0, 0): 0.46 mₑ along b, 0.53 at 15° from the normal to the bc plane and 0.64 at 15° from c, with a harmonic mean of 0.53. Their density-of-states mass, with all bands and valleys, is 0.79 mₑ. At the edge's own wavevector, the next band lies 0.24 eV higher. Among the states within 0.1 eV of the edge, that vertical distance falls to about 0.09 eV.", "Holes, whose edge lies at Γ: 0.16 mₑ at 19° from the normal to the ab plane, 0.34 along b and 0.35 at 19° from a, with a harmonic mean of 0.25. Their density-of-states mass, with all bands and valleys, is 0.25 mₑ. At the edge's own wavevector, the next band lies 0.73 eV lower. Among the states within 0.1 eV of the edge, that vertical distance falls to about 0.67 eV.", "With a gap under 0.1 eV the masses are unsure, since a slight error in the levels could close it, or change a light mass greatly.", "The remaining notes are on the crystal's structure and ground state.", "In r²SCAN+rVV10, a gap as narrow as this crystal's is often half the real one, or less."]}, "run_times": {"this_property": ["r²SCAN+rVV10 single point with band energies, 7 runs (18 atoms, 48 k-points): from 13 s (bands at 1 k-point) to 92 s (bands at 320 k-points) on 16 vCPUs (Intel Xeon), summing to 5.8 min.", "BoltzTraP2, band interpolation and Boltzmann transport (18 atoms, 3 bands, 726 irreducible k-points): 11 s on 4 vCPUs (AMD EPYC).", "Together these used 94 vCPU-minutes."]}}